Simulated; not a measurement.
{"property": "local vibrational modes of a defect", "host": "wurtzite GaN", "formula": "GaN", "defect": "As on a site of N paired with P on a site of N", "symbol": "As_N–P_N", "charge": "0", "space_group_of_the_host": "P6_3mc", "series": ["Local modes of P on a site of N paired with another defect, in wurtzite GaN", "Local modes of As_N–P_N in wurtzite GaN, by charge", "Local modes of As_N–P_N(0) across hosts"], "method": "Every value is calculated by DFT, and not measured, in the plane-wave PAW program VASP 6.6.1, and is in the meta-GGA r²SCAN unless it's under another method's name. The cell has 72 sites, on the lattice of r²SCAN in our DFT code, with one mean-value k-point, a cutoff of 500 eV and the PAW files As_GW, Ga_d_GW, N_GW_new and P_GW. Each run began with a rough one in PBEsol. The form and spin that it starts from were the lowest at this charge in HSE06, in a search of many sites, shapes and spins in our DFT code, on an earlier build, in which this charge is stable for some Fermi levels. That leaves out states whose carrier spreads into the host's bands. Such a search misses a lower form in about 4% of cases. r²SCAN relaxed that start, and moved the light atom (P#1) by ±0.02 Å along three axes. The other force constants began as the perfect supercell's in r²SCAN, with guessed springs for new bonds. Those that a local mode needs were then calculated, by further moves along it, until at least 95% of it lay along calculated moves. That analysis is by our own code. To compare methods, the screened hybrid HSE06 and the GGAs PBEsol and RPBE were each set to relax the defect in that cell, and to move it there along the highest of those modes, up to three (only the highest of a degenerate set), allowing for a small change in their shape. All keep that one lattice. Each method's own would change its values. There is no dispersion term, spin–orbit coupling, temperature or zero-point expansion of the lattice.", "lab_check": "For modes of heavier atoms, r²SCAN passed a check against 45 measured lines in semiconductors, with none in an oxide. It found no mode for one. Its harmonic values of the rest were 2.0% off on average and 9% at worst, and its changes between defects in one host were 8% off, with the right sign in 269 of the 270 that were over 3%. HSE06 was about 2% off, and PBEsol and RPBE 3 to 4% too low. Over both H and heavier atoms, 45 isotope shifts were 4.6% off. Most of the measured lines were read in abstracts, reviews and tables, and no mode in a gap of the host's bands was among them.", "known_error": "In 95 defects in oxides, nitrides and other crystals with wide gaps, a cell of about twice this size changed local modes by 0.5% on average and 2.6% at most, but for one that relaxed otherwise. A 2×2×2 k-mesh changed those of about 120 defects by 0.2% on average and 3% at most. Harder PAW files at 950 eV changed 115 defects' modes by 0.5% on average and 7% at most. Moving every atom changed three defects' by at most 0.2%. A mode near a band's edge can count as local in one cell and not in another, and one can be missed if it's weakly localised, above all in a gap, or if it lies mostly on a displaced neighbour. Under 1,000 cm⁻¹ HSE06's values, which come from its forces, are now and then rough. ", "definitions": "A local mode here lies outside the perfect crystal's phonon bands (over 1% above their top, or in a gap and 2.5% clear of them), and has at least 30% of its kinetic energy on the light atoms and their neighbours. The defect's other atoms may have modes of their own, which are given apart, and only where they were calculated and lie over 2% above the bands. The point group is that of the atoms within about 3 Å of the defect, to 0.05 Å. Modes that it makes degenerate are given as one, at their mean, since the cell's shape and its k-points can split them, and can lower the point group too. Wavenumbers are harmonic unless they're called anharmonic, and are for each element's commonest isotope. Whether a mode shows in infrared absorption or Raman scattering isn't calculated. A light atom's force constants and own wavenumbers are with every other atom held, along its three principal axes, and aren't lines of a spectrum. Its quartiles are those of the wavenumbers among which its kinetic energy along that axis is shared once all atoms move. Inside the host's bands these are rough, since they rest mostly on the perfect crystal's force constants, and are no sharp lines. A small v is a vacancy.", "structure_in_r²SCAN": {"shape": "One As lies on a 4-fold site of N, with 4 Ga at 2.24 to 2.26 Å. One P lies on a 4-fold site of N, with 4 Ga at 2.18 to 2.21 Å. Those two atoms are 3.30 Å apart.", "point_group": "C1", "atoms_Å": {"P#1": "0.000 0.000 0.000", "Ga#2": "1.766 1.038 0.754", "Ga#3": "-1.613 1.195 0.878", "Ga#4": "-0.101 -2.066 0.752", "Ga#5": "-0.088 0.019 -2.207", "As#6": "-3.301 0.013 -0.016"}, "largest_force_left_eV/Å": 0.003}, "electrons_in_r²SCAN": {"net_spin_μB": 0, "least_gap_within_one_spin_at_the_k_point_eV": 2.94, "energies_of_other_net_spins_above_it_unrelaxed_eV": {"2 μB": 3.03}}, "top_of_the_host's_phonon_bands_in_r²SCAN": "742 cm⁻¹, from the force constants of a perfect cell of 156 sites. Those lack the long-range field of the longest longitudinal optical waves, which may lie higher, or in a gap. Without that field a gap among the optical bands can also close, and a mode in it then isn't listed.", "local_modes": [{"r²SCAN_wavenumber_cm⁻¹": 494, "degeneracy": 1, "lies": "in the gap between the host's phonon bands, from 342 to 538 cm⁻¹", "motion": "It mainly stretches Ga#2–P#1.", "shares_of_its_kinetic_energy": {"P#1": 0.74, "Ga#2": 0.14, "Ga#5": 0.04, "Ga#4": 0.03}, "moves_for_a_longest_of_1": {"P#1": "-0.44 -0.72 -0.54", "Ga#2": "0.22 0.14 0.11", "Ga#3": "-0.06 0.05 0.04", "Ga#4": "0.01 0.14 -0.03", "Ga#5": "0.01 0.02 0.14"}, "changes_of_bonds_with_those_moves": {"P#1–Ga#2": 1.17, "P#1–Ga#3": 0.38, "P#1–Ga#4": -0.65, "P#1–Ga#5": -0.7}, "direction_of_P#1's_move": "57° from the c axis", "by_method_cm⁻¹": {"r²SCAN": 494, "HSE06": 494, "PBEsol": 479, "RPBE": 488}, "methods'_range_as_%_of_their_mean": 3.1}, {"r²SCAN_wavenumber_cm⁻¹": 480, "degeneracy": 1, "lies": "in the gap between the host's phonon bands, from 342 to 538 cm⁻¹", "shares_of_its_kinetic_energy": {"P#1": 0.74, "Ga#5": 0.1, "Ga#4": 0.1}, "moves_for_a_longest_of_1": {"P#1": "-0.25 -0.49 0.84", "Ga#2": "0.04 0.04 -0.02", "Ga#3": "0.06 -0.03 -0.06", "Ga#4": "0.01 0.22 -0.11", "Ga#5": "0.00 0.02 -0.25"}, "changes_of_bonds_with_those_moves": {"P#1–Ga#2": 0.2, "P#1–Ga#3": -0.34, "P#1–Ga#4": -0.99, "P#1–Ga#5": 1.08}, "direction_of_P#1's_move": "33° from the c axis", "by_method_cm⁻¹": {"r²SCAN": 480, "HSE06": 479, "PBEsol": 466, "RPBE": 475}, "methods'_range_as_%_of_their_mean": 2.8}, {"r²SCAN_wavenumber_cm⁻¹": 474, "degeneracy": 1, "lies": "in the gap between the host's phonon bands, from 342 to 538 cm⁻¹", "motion": "It mainly stretches Ga#3–P#1.", "shares_of_its_kinetic_energy": {"P#1": 0.74, "Ga#3": 0.15, "Ga#2": 0.05, "Ga#4": 0.03}, "moves_for_a_longest_of_1": {"P#1": "0.87 -0.50 -0.03", "Ga#2": "-0.15 -0.06 -0.06", "Ga#3": "-0.21 0.18 0.12", "Ga#4": "-0.01 0.13 -0.04"}, "changes_of_bonds_with_those_moves": {"P#1–Ga#2": -0.62, "P#1–Ga#3": 1.22, "P#1–Ga#4": -0.56}, "direction_of_P#1's_move": "88° from the c axis", "by_method_cm⁻¹": {"r²SCAN": 474, "HSE06": 474, "PBEsol": 460, "RPBE": 467}, "methods'_range_as_%_of_their_mean": 3.1}], "light_atoms_in_r²SCAN": [{"atom": "P#1", "neighbours_Å": {"Ga#2": 2.182, "Ga#3": 2.191, "Ga#4": 2.201, "Ga#5": 2.209}, "principal_axes": [{"axis": "0.25 0.63 0.74", "force_constant_eV/Å²": 23.5, "own_wavenumber_cm⁻¹": 454, "quartiles_cm⁻¹": [480, 490, 490]}, {"axis": "0.25 0.69 -0.68", "force_constant_eV/Å²": 22.2, "own_wavenumber_cm⁻¹": 441, "quartiles_cm⁻¹": [480, 480, 480]}, {"axis": "0.94 -0.35 -0.02", "force_constant_eV/Å²": 20.8, "own_wavenumber_cm⁻¹": 428, "quartiles_cm⁻¹": [470, 470, 470]}]}], "bonds_by_method_Å": {"mean from P#1 to Ga#2, Ga#3, Ga#4 and Ga#5": {"r²SCAN": 2.196, "HSE06": 2.201, "PBEsol": 2.2, "RPBE": 2.198}}, "host_crystal": {"primitive_cell_Å": ["3.1839 0.0000 0.0000", "-1.5920 2.7574 0.0000", "0.0000 0.0000 5.1846"], "supercell_matrices": {"72 sites": [[-2, 1, 1], [2, -1, 1], [3, 3, 1]]}}, "run_times": ["r²SCAN relaxation, force constants and local modes, in VASP, in the small cell (72 atoms): 2,323 s on 16 vCPUs (AMD EPYC).", "HSE06 relaxation and displacements, in VASP, in the small cell (72 atoms): 2,201 s on 32 vCPUs (Intel Xeon).", "PBEsol relaxation and displacements, in VASP, in the small cell (72 atoms): 371 s on 16 vCPUs (AMD EPYC).", "RPBE relaxation and displacements, in VASP, in the small cell (72 atoms): 460 s on 16 vCPUs (AMD EPYC).", "r²SCAN single point at another spin, in VASP, in the small cell (72 atoms): 189 s on 16 vCPUs (AMD EPYC)."]}